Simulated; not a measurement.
{"formula": "Ca2NiH4", "space_group": "C2/c", "property": "Bader charges", "method": {"name": "r²SCAN, with Bader's analysis of the density", "program": "our DFT code", "known_error": "In our tests on over 100 crystals, our DFT code's and VASP's mean charges of an element differed by 0.01 e in the median, and by about 0.3 e at most, in perchlorates, where our DFT code's match a calculation with all the electrons."}, "notes": ["A Bader charge is not an oxidation state: in a salt it's usually smaller, and in an alloy it also counts how the atoms share the space.", "Our own script averages the atoms' charges, and gives any maximum of the density on a bond between two like atoms of a non-metal or metalloid to those atoms.", "The remaining notes are on the crystal's structure and ground state.", "The gap in r²SCAN is typically 20 to 30% too narrow, by our tests."], "structure": {"cell": {"a": 15.273, "b": 7.025, "c": 7.095, "beta": 111.12}, "sites": [["Ca", "4e", 0, -0.0023, 0.25], ["Ca", "4e", 0, 0.5079, 0.25], ["Ca", "8f", 0.2413, 0.0082, 0.9184], ["Ni", "8f", 0.1165, 0.2315, 0.0857], ["H", "8f", 0.008, 0.2668, 0.025], ["H", "8f", 0.1272, 0.0063, 0.0926], ["H", "8f", 0.1376, 0.2842, 0.8889], ["H", "8f", 0.1864, 0.3189, 0.2896]], "relaxed_in": "r²SCAN", "starting_structure": "a guess, made by putting other elements into another crystal's structure, and relaxing or resizing it with learned potentials"}, "values": {"mean_charges_e": {"Ca": 1.44, "Ni": -0.44, "H": -0.61}, "mean_basin_volumes_Å3": {"Ca": 14.4, "Ni": 18.9, "H": 10.3}}, "ground_state": {"method": "r²SCAN", "program": "our DFT code", "energy_above_hull_meV_per_atom": 10, "magnetic_order": "none"}, "run_times": {"this_property": ["Our DFT code, r²SCAN single point with Bader charges (28 atoms, 120 k-points): 23 s on 16 vCPUs (Intel Xeon)."]}}